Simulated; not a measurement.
{"formula": "Y2Rh6BC", "space_group": "Fm-3m", "property": "plasma frequency and Fermi velocity", "method": {"name": "r²SCAN", "program": "The DFT code and BoltzTraP2 26.3.1", "known_error": "In our tests on 28 metals, its plasma frequencies missed the measured ones by 13% in the median and were mostly too high, most of all in the magnets Fe and FeSn, at 1.7 and 2.6 times the measured."}, "notes": ["BoltzTraP2 interpolated the bands from 328 irreducible k-points. The sums over the Fermi surface are at 300 K, without spin–orbit coupling. The plasma frequency is Drude's, unscreened. All electrons are taken to have one mean free path λ, which isn't calculated. Correlations that make electrons heavier are left out."], "values": {"plasma_frequency_eV": 2.92, "rms_fermi_velocity_1e5_m_per_s": 2.64, "resistivity_times_mean_free_path_1e-16_ohm_m2": 17.1}, "structure": {"cell": {"a": 8.326}, "sites": [["Y", "8c", 0.25, 0.25, 0.25], ["Rh", "24e", 0.2529, 0, 0], ["B", "4a", 0, 0, 0], ["C", "4b", 0.5, 0.5, 0.5]], "relaxed_in": "r²SCAN", "starting_structure": "a guess, made by putting other elements into another crystal's structure, and relaxing or resizing it with learned potentials"}, "ground_state": {"method": "r²SCAN", "program": "dft", "energy_above_hull_meV_per_atom": 0, "magnetic_order": "none"}, "notes_on_the_results": {"notes": ["On their own k-mesh, these sums have 0.67 states per eV and atom at the Fermi level."]}, "run_times": {"this_property": ["r²SCAN single point with band energies, 2 runs (10 atoms, 7×7×7 k-mesh): 10 s (bands at 29 k-points) and 13 s (bands at 56 k-points) on 4 vCPUs (AMD EPYC).", "r²SCAN single point with band energies, 5 runs (10 atoms, 7×7×7 k-mesh): from 8 s (bands at 145 k-points) to 14 s (bands at 320 k-points) on 16 vCPUs (AMD EPYC), summing to 55 s.", "BoltzTraP2, band interpolation and Boltzmann transport, 4 runs (10 atoms, 7 bands): from 4 s (29 irreducible k-points) to 7 s (328 irreducible k-points) on 4 vCPUs (AMD EPYC), summing to 20 s.", "Together these used 18 vCPU-minutes."]}}